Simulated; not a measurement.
{"title": "Ordered monolayers of R–SH (R = 1H,1H,2H,2H-perfluorodecyl) on bare Ta(110)", "method": "Plane-wave PAW DFT in VASP 6.6.1, at 0 K with no vibrations. rev-vdW-DF2 relaxed the structures, and r²SCAN+rVV10, optB88-vdW and BEEF-vdW are single points on those. The three vdW-DFs use VASP's recommended PAW datasets at 500 eV, and r²SCAN+rVV10 harder ones at 600 eV. The single points have real-space projectors, a dipole correction and on a metal a finer mesh of k-points than the relaxations. Smearing is Gaussian, of 0.15 eV on a metal and otherwise 0.03, and energies are extrapolated to none. At each density, rigid molecules with extended chains were packed from random starts, the learned potential PET-MAD-S with D3 relaxed and varied the best of those, and DFT relaxed the lowest few. The free molecule is the lowest of up to four conformers, with its chain extended.", "known_errors": "This kind of calculation missed our marks against measured monolayers, each of which was compared at its measured density, or else at the one with the lowest energy per molecule. For 33 layers the change of work function was off by 0.5 to 0.6 eV (69 to 87%, by the functional), mostly too negative, which is about as poor as guessing one value. Only 8 of those were measured from a clean face, and there rev-vdW-DF2 was off by 0.4 eV (56%). The tilts of 22 were off by 23° (109%), mostly too large. The thicknesses of 13 were off by 18%, and the densities of 18 by 19%, both mostly too small. The energies are unchecked. A second, harder search of 55 random layers found a packing over 0.1 eV lower for 3 of them, by up to 0.3 eV (16%). It moved their changes of work function, which depend strongly on the packing, by about 0.14 eV (12%) on average, and by up to 1.6 eV. Finer k-points moved 16 layers' energies by at most 0.02 eV (0.3% on average). The layer is a perfect crystal with at most three molecules in its cell, on a flat face. So small a cell can space the heads unevenly, which overstates a layer's crowding. A real layer has disordered chains, domains and pinholes, and may rebuild the face, as thiolates do on Cu, Ag and Au by binding adatoms. The search started from the stated form of the head, with acidic protons free to move, so another form may be lower. No barrier to forming the layer, or to its falling apart, was calculated. The energies leave out the entropy that a gas loses on binding, and any solvent, so they don't by themselves say which density forms. ", "face": {"name": "bare Ta(110)", "made": "The slab was cut from the bulk crystal, with 4 atomic layers. The lowest 2 are held at the bulk's places. It keeps the lattice constants of r²SCAN+rVV10, and was relaxed again in each layer's own cell."}, "molecule": {"formula": "C₁₀H₅F₁₇S", "smiles": "SCCC(F)(F)C(F)(F)C(F)(F)C(F)(F)C(F)(F)C(F)(F)C(F)(F)C(F)(F)F", "R": "1H,1H,2H,2H-perfluorodecyl"}, "equation": "R–SH → RS* + ½ H₂", "notation": "* marks what is on the face, and a negative energy is downhill from the clean face and the gas. A tilt is from the face's normal, and the thickness runs from the clean face's highest atom to each molecule's highest, both other than H, and is averaged over the cell's molecules. The change of work function is that of the vacuum level over the face, against that under the slab.", "layers": [{"molecules_per_nm²": 3.72, "area_per_molecule_Å²": 26.8, "molecules_in_the_cell": 2, "k_points": "4×8", "energy_of_the_equation_per_molecule_eV": {"rev-vdW-DF2": -3.47, "r²SCAN+rVV10": -3.95, "optB88-vdW": -3.85, "BEEF-vdW": -3.36}, "energy_per_area_in_rev-vdW-DF2_eV_per_nm²": -12.9, "change_of_work_function_eV": {"rev-vdW-DF2": -0.19, "r²SCAN+rVV10": -0.34, "optB88-vdW": -0.15, "BEEF-vdW": -0.09}, "work_function_of_the_clean_slab_eV": {"rev-vdW-DF2": 5.06, "r²SCAN+rVV10": 5.01, "optB88-vdW": 4.99, "BEEF-vdW": 5.01}, "tilt_of_each_tail_degrees": [18, 18], "thickness_Å": 15.1, "gauche_bonds_within_the_cell's_tails": 1, "each_molecule's_bonds_to_the_face_Å": ["S–Ta 2.42, S–Ta 2.42, S–Ta 2.66, S–Ta 2.81", "S–Ta 2.43, S–Ta 2.43, S–Ta 2.64, S–Ta 2.91"], "packings_relaxed_with_the_potential": 80, "DFT's_other_packings_above_it_eV_per_molecule": [0.02, 0.04]}, {"molecules_per_nm²": 3.26, "area_per_molecule_Å²": 30.7, "molecules_in_the_cell": 1, "k_points": "8×8", "energy_of_the_equation_per_molecule_eV": {"rev-vdW-DF2": -3.57, "r²SCAN+rVV10": -4.08, "optB88-vdW": -3.95, "BEEF-vdW": -3.5}, "energy_per_area_in_rev-vdW-DF2_eV_per_nm²": -11.6, "change_of_work_function_eV": {"rev-vdW-DF2": -0.13, "r²SCAN+rVV10": -0.25, "optB88-vdW": -0.09, "BEEF-vdW": -0.04}, "work_function_of_the_clean_slab_eV": {"rev-vdW-DF2": 4.95, "r²SCAN+rVV10": 4.99, "optB88-vdW": 4.97, "BEEF-vdW": 4.99}, "tilt_of_each_tail_degrees": [36], "thickness_Å": 13.8, "gauche_bonds_within_the_cell's_tails": 0, "each_molecule's_bonds_to_the_face_Å": ["S–Ta 2.42, S–Ta 2.43, S–Ta 2.75, S–Ta 2.76"], "packings_relaxed_with_the_potential": 70, "DFT's_other_packings_above_it_eV_per_molecule": [0.03, 0.1]}, {"molecules_per_nm²": 2.61, "area_per_molecule_Å²": 38.4, "molecules_in_the_cell": 1, "k_points": "6×8", "energy_of_the_equation_per_molecule_eV": {"rev-vdW-DF2": -3.45, "r²SCAN+rVV10": -4.01, "optB88-vdW": -3.83, "BEEF-vdW": -3.25}, "energy_per_area_in_rev-vdW-DF2_eV_per_nm²": -9.0, "change_of_work_function_eV": {"rev-vdW-DF2": -0.76, "r²SCAN+rVV10": -0.88, "optB88-vdW": -0.74, "BEEF-vdW": -0.69}, "work_function_of_the_clean_slab_eV": {"rev-vdW-DF2": 5.06, "r²SCAN+rVV10": 5.02, "optB88-vdW": 4.99, "BEEF-vdW": 5.01}, "tilt_of_each_tail_degrees": [54], "thickness_Å": 11.1, "gauche_bonds_within_the_cell's_tails": 0, "each_molecule's_bonds_to_the_face_Å": ["S–Ta 2.42, S–Ta 2.42, S–Ta 2.75, S–Ta 2.78"], "packings_relaxed_with_the_potential": 58, "DFT's_other_packings_above_it_eV_per_molecule": [0.04, 0.09]}], "between_the_densities": {"molecules_per_nm²_with_the_lowest_energy_per_molecule": {"rev-vdW-DF2": 3.26, "r²SCAN+rVV10": 3.26, "optB88-vdW": 3.26, "BEEF-vdW": 3.26}, "one_density_is_within_0.05_eV_of_the_lowest_in_every_method": true, "energy_of_each_added_molecule_eV": {"from 2.61 to 3.26 per nm²": {"rev-vdW-DF2": -4.0, "r²SCAN+rVV10": -4.3, "optB88-vdW": -4.5, "BEEF-vdW": -4.5}, "from 3.26 to 3.72 per nm²": {"rev-vdW-DF2": -2.8, "r²SCAN+rVV10": -3.1, "optB88-vdW": -3.1, "BEEF-vdW": -2.4}}, "note": "An added molecule's energy is a small difference between two layers, which magnifies their errors several times."}, "structure_of_one_layer": {"molecules_per_nm²": 3.26, "cell_Å": [[5.705, 0.0, 0.0], [-1.902, 5.379, 0.0], [0.0, 0.0, 42.0]], "atoms_Å": ["Ta 0.95 1.34 1.00 held", "Ta 1.90 2.69 3.33 held", "Ta 2.85 4.04 5.68", "Ta 0.12 0.16 7.97", "Ta 0.00 4.03 1.00 held", "Ta 2.85 0.00 3.33 held", "Ta 3.80 1.35 5.67", "Ta -1.00 2.72 7.98", "Ta 3.80 1.34 1.00 held", "Ta -0.95 2.69 3.33 held", "Ta -0.00 4.03 5.68", "Ta 2.90 -0.04 7.96", "Ta 2.85 4.03 1.00 held", "Ta 0.00 0.00 3.33 held", "Ta 0.95 1.34 5.59", "Ta 1.79 2.53 7.94", "S 2.84 4.03 9.53", "C 2.62 3.92 11.37", "C 1.81 5.10 11.90", "C 1.15 4.71 13.21", "F 2.07 4.10 14.04", "F 0.15 3.78 12.96", "C 0.51 5.91 13.98", "F -0.46 6.44 13.16", "F 1.49 6.85 14.15", "C -0.13 5.57 15.37", "F -1.15 4.69 15.15", "F 0.83 4.97 16.14", "C -0.69 6.81 16.16", "F -1.63 7.42 15.39", "F 0.34 7.67 16.39", "C -1.34 6.44 17.55", "F -2.38 5.58 17.33", "F -0.40 5.81 18.31", "C -1.88 7.67 18.36", "F -0.86 8.55 18.57", "F -2.85 8.28 17.61", "C -2.50 7.31 19.75", "F -1.55 6.72 20.53", "F -3.54 6.45 19.58", "C -3.06 8.54 20.56", "F -4.04 9.17 19.87", "F -3.57 8.08 21.72", "F -2.07 9.42 20.83", "H 3.62 3.86 11.82", "H 2.09 2.96 11.51", "H 1.01 5.39 11.19", "H 2.46 5.98 12.06"]}, "run_times": ["rev-vdW-DF2 relaxation of a molecule in VASP, with the learned potential PET-MAD-S choosing the steps, 2 runs (33 atoms): 560 to 885 s each on 32 vCPUs (AMD EPYC).", "single points of a molecule in VASP, in rev-vdW-DF2, optB88-vdW, BEEF-vdW (33 atoms): 979 s on 32 vCPUs (AMD EPYC).", "single points of a molecule in VASP, in r²SCAN+rVV10 (33 atoms): 434 s on 32 vCPUs (AMD EPYC).", "rev-vdW-DF2 relaxation of a molecule in VASP, with the learned potential PET-MAD-S choosing the steps (2 atoms): 160 s on 8 vCPUs (AMD EPYC).", "single points of a molecule in VASP, in rev-vdW-DF2, optB88-vdW, BEEF-vdW (2 atoms): 206 s on 8 vCPUs (AMD EPYC).", "single points of a molecule in VASP, in r²SCAN+rVV10 (2 atoms): 183 s on 8 vCPUs (AMD EPYC).", "search over packings with the learned potential PET-MAD-S and D3 (92 atoms): 474 s on 32 vCPUs (AMD EPYC).", "rev-vdW-DF2 relaxation in VASP, with the learned potential PET-MAD-S choosing the steps, 7 runs (52 to 92 atoms): 3,409 to 15,458 s each on 32 vCPUs (AMD EPYC, Intel Xeon).", "rev-vdW-DF2 relaxation in VASP, with the learned potential PET-MAD-S choosing the steps, 10 runs (16 to 48 atoms): 781 to 3,892 s each on 16 vCPUs (AMD EPYC).", "single points in VASP, in rev-vdW-DF2, optB88-vdW, BEEF-vdW, 2 runs (52 to 92 atoms): 2,825 to 5,594 s each on 32 vCPUs (AMD EPYC).", "single points in VASP, in r²SCAN+rVV10, 6 runs (16 to 92 atoms): 2,613 to 8,403 s each on 32 vCPUs (AMD EPYC).", "single points in VASP, in rev-vdW-DF2, with spin, 2 runs (52 to 92 atoms): 809 to 1,725 s each on 32 vCPUs (AMD EPYC, Intel Xeon).", "single points in VASP, in rev-vdW-DF2, optB88-vdW, BEEF-vdW, 6 runs (16 to 48 atoms): 1,907 to 4,085 s each on 16 vCPUs (AMD EPYC, Intel Xeon).", "search over packings with the learned potential PET-MAD-S and D3, 2 runs (48 to 52 atoms): 172 to 175 s each on 16 vCPUs (Intel Xeon).", "single points in VASP, in rev-vdW-DF2, with spin (48 atoms): 1,842 s on 16 vCPUs (AMD EPYC)."]}